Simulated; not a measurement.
{"film": "amorphous In–Zn oxide (In:Zn = 5:1)", "defect": "an added O₂ molecule", "series": "O₂ molecules in amorphous In–Zn oxide (In:Zn = 5:1), from site to site", "method": "Plane-wave PAW DFT in our DFT code, at the one k-point (¼, ¼, ¼) and at the film's own fixed lattice. r²SCAN found the structures, with the middle of a smooth cutoff at 330 eV in the searches and then at 540 eV. HSE06, DD-PBE0 and HISS are single points at those structures, at 510 eV. DD-PBE0 has 1/ε∞ = 0.244 of exact exchange, by the film's calculated ε∞, and HISS is a double range-separated hybrid. An even number of electrons was relaxed without spin, and then tested for a lower magnetic state in r²SCAN, but not in the hybrids. \"HSE06, relaxed\" is no single point, but has each structure converged again in HSE06. At each charge DFT relaxed starting structures about the site. Where a first round of those gave a form of the wanted sort, with an even number of electrons, a learned potential proposed more. The lowest form of that sort was taken, which needn't be the lowest in the cell. Where hops were searched, it then settled, step by step, into any lower minimum that it reaches with its charge kept, either over less than 0.2 eV or, if that minimum is no hop away, by a way no higher than its lowest hop. The film wasn't annealed about it. The two added O stay bonded: as a molecule at 0, a superoxide at −1 and a peroxide at −2. Unlike other even forms, the molecule was relaxed with spin, as a triplet, and has to keep at least 1.4 of its spin of 2 on its own atoms. Two separate added O may lie lower, and so may the charge −4, as two oxide ions. The first starts lay within about 3.5 Å of the chosen O, and were followed wherever they relaxed to. No dispersion correction was added, which would lower a molecule's energy in the film. Its turning and rattling are treated as harmonic vibrations, which is crude in a wide void. A hop moves the defect by over 1.5 Å, or changes which anions are bonded to each other. It keeps its charge all the way, and in r²SCAN has a barrier back of at least 0.15 eV. Ways on which the charge leaves for a band weren't aimed at, and don't count. A hop may only cross the void that it's in, and leaving that can take several times as much, so the lowest doesn't show how mobile it is. It starts beside its cell's widest void, so the barriers to leaving that are probably higher than those between narrower places. Only the triplet's moves to other voids were aimed at, and at most sites only to those in which the molecule has at least 1.6 of its spin. That shuts out narrow voids, and any where it shares its spin with the film's O. A way counts if it keeps 1.4 at every minimum, though it may have less at a saddle. Splitting, or bonding to the film's O as a singlet, may be easier. A hop's barrier is r²SCAN's highest saddle over the start, with no zero-point energy or correction for images. Where it has several, those within 0.1 eV of that one were tested too, and some lower ones, as where its prefactor is large. Its rate adds the waiting time over any of them that lengthens the wait by a quarter or more in some method. An untested one may still be the slowest. A rate is along that one way, and counts no time in any minimum but the start. A hop's end may fall further. A single hop may be undone, so these aren't the activation energies of diffusion. Climbing-image nudged elastic bands (NEBs) ran towards the likeliest neighbouring minima. A saddle was sought at each hump, and any that converged was relaxed down both sides, until saddles, or NEBs with no hump, joined the two ends, or a few rounds had run. The lowest hops found are given, with each sort of end in turn. Rates are from harmonic transition-state theory with quantum modes and no thermal expansion, times Skodje and Truhlar's tunnelling factor for a parabolic barrier. A prefactor is one saddle's rate divided by exp(−barrier/kT), so it includes the zero-point energy, which the barrier leaves out. Every method's rate has r²SCAN's prefactor, in which any other mode within 15 cm⁻¹ of zero counts as 15. The modes are the whole cell's, at the lower cutoff. Structures and charges are r²SCAN's. A way that was still unjoined after a few rounds of NEBs was dropped, unless those put it under every joined hop, in which case more were run. In, Ga and Zn count as bonded to O, F or N within 2.65, 2.35 and 2.5 Å, and to Cl within 0.35 more. Two anions are bonded within 2.1 Å, or 2.3 with Cl. A metal's count of O leaves out an added O₂. Its bond to O is broken or made if it passes that length by 0.15 Å on both sides.", "film's_making": "The film is modelled by 7 cubic, periodic and stoichiometric cells of 174 atoms, with no surface and no hydrogen of their own. A learned potential cooled each from a melt, at 30 K/ps from 1,900 to 700 K, at no pressure. Most compositions were cooled more slowly, but those like this one then tend to crystallise. 1 more of this film's cells was dropped for beginning to crystallise. r²SCAN relaxed the cells to zero pressure, though a cube keeps a shear stress of about 1 GPa, and aged them: it put a vacancy (neutral, and +2) or a proton at each O, or a hydride beside each metal atom, relaxed, undid that and relaxed again, and kept any form that was over 0.04 eV lower with no O–O or metal–metal bond. A wider search can still find lower ones. A sputtered or ALD film isn't made so, and its structure may differ.", "known_errors": "At 14 sites of seven such defects in two compositions, r²SCAN's search was repeated with about twice the starts and paths. Two, of F and Cl in an O's place, found lower starts and hadn't ended. Of the others' 14 lowest barriers, eight stayed within 0.05 eV, and six fell, by 3 to 23%, so a lower hop is often missed. Converged again in cells four times as large, in r²SCAN at the lower cutoff, 13 barriers moved by 0.06 eV (root mean square; 4% of their mean), and one of them by about 20%. Another, which moves 26 atoms, didn't converge there. At the same structures, 94 r²SCAN barriers, none of them O₂'s, differed in VASP by 0.05 eV (root mean square; 4% of their mean), and the oxide ion's by 9%. Against the RPA at the same structures, 131 barriers of F, Cl, N₂ and the oxide ion differed by 8% in r²SCAN, 4% in HSE06, 5% in DD-PBE0 and 14% in HISS (root mean squares, over their mean of 1.3 eV). These defects' prefactors weren't tested, and nor was the harmonic approximation.", "lab_check": "We know of no measured barrier or rate that is surely this defect's, so these values are unchecked.", "cell": {"atoms": "In60 Zn12 O102", "side_Å": 13.26, "film's_density_g/cm³": 6.63}, "site": "cell 7, site 72, an O that was chosen beside its cell's widest void", "charges": [{"charge": "0", "start": {"it_is": "a triplet O₂ molecule", "bonds": ["O–O at 1.211 Å"], "its_anions": [{"atom": "O", "its_metals_(and_how_many_O_each_has)": "none", "Bader_charge_e": -0.06, "spin": 0.91}, {"atom": "O", "its_metals_(and_how_many_O_each_has)": "none", "Bader_charge_e": -0.1, "spin": 0.87}]}, "other_charges'_lowest_forms,_with_electrons_at_the_conduction_edge": {"−1": {"away_Å": 4.9, "over_this_start,_with_that_move_but_no_barrier_eV": {"r²SCAN": 0.08, "HSE06": -0.1, "DD-PBE0": -0.38, "HISS": -0.57, "HSE06, relaxed": -0.15}}, "−2": {"away_Å": 4.2, "over_this_start,_with_that_move_but_no_barrier_eV": {"r²SCAN": 0.19, "HSE06": -0.09, "DD-PBE0": -0.66, "HISS": -0.93, "HSE06, relaxed": -0.17}}}, "search": "12 relaxations at neighbouring places, 6 NEBs and 7 saddles, some of which may be the same", "hops": "None with a converged saddle, and its charge and spin kept all the way, was found within about 3.5 eV, which doesn't show that there is none.", "notes": ["In HSE06, DD-PBE0, HISS and relaxed HSE06, another charge's lowest form lies under this one, so it may sooner change its charge in a film that has free electrons. Doing so in place may take more."]}], "note_on_the_runs": "A run of rough relaxations has up to four, with the time of all and the steps of the longest.", "run_times": ["rough r²SCAN relaxations of a search, in our DFT code, 3 runs (176 atoms): 1,123 to 1,765 s each on 8 vCPUs (AMD EPYC).", "rough r²SCAN bands, with their saddles and descents, in our DFT code, 6 runs (176 atoms): 271 to 8,625 s each on 8 vCPUs (AMD EPYC, Intel Xeon)."]}